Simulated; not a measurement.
{"material": "F-43m ZnTe(100) on Pm-3m PbTiO₃(100)", "family": "junctions of semiconductors and insulators", "design": {"substrate": "PbTiO3 Pm-3m", "film": "ZnTe", "fit": 1}, "method": "One abrupt interface between two stoichiometric slabs in vacuum, at 0 K, with the film strained to the substrate. Indices are on the axes of each space group's standard setting. Each crystal was relaxed beforehand in r²SCAN+rVV10 in VASP. The learned potential PET-MAD ranked its faces and endings, and with D3 chose the arrangement, and but for magnetic metals and some other magnets set the film's thinning and inner displacements and each slab's far face, which DFT holds as they are. r²SCAN+rVV10 in our DFT code (PAW, 480 eV, dipole correction) relaxed up to 6 Å on each side of the interface, and the same atoms of each slab alone, for up to three pairs of endings. The values are those of the pair with the highest work of separation less the cost of its two cuts, which is the potential's less what the bare slabs gain in DFT. Band edges are those of the unstrained bulk crystals in HSE06, plus any spin–orbit shift from r²SCAN in VASP, lined up by the atoms' potentials in each slab's middle, and followed to the interface along any field there.", "check_against_measurements": {"summary": "The valence offsets were compared with published measurements on 103 pairs, whatever face was measured, and the conduction offsets on 40, many of them derived from measured gaps. They were 0.91 and 0.93 eV off (root mean square). Half of the valence offsets were within 0.38 eV, but 19 missed by over 1 eV, and the worst by 3.9 eV. Sorted afterwards, those with a face that is said to be made neutral by a partly filled plane, or with a warning of a field, did no better than predicting no change, and those with a gap of over 6 eV were about 1.2 eV off. The work and the dipole are unchecked. About a fifth of the library was added after this comparison: most of its magnets, ordered alloys and semimetals, every crystal of over 24 atoms, and those with Pr, Nd or a noble gas.", "properties": {"valence offset": {"bar": "missed, with a mean error in a change of 0.92 eV, against a bar of 0.35 and 1.76 for predicting no change", "least_change_taken_as_resolved": "0.95 eV"}, "conduction offset": {"bar": "missed, with a mean error in a change of 0.70 eV, against a bar of 0.35 and 1.42 for predicting no change", "least_change_taken_as_resolved": "0.95 eV"}}}, "known_limit": "Our DFT code often warns that a k-mesh, which is shifted off Γ, lacks the crystal's symmetry. For 107 bulk crystals with that warning, the HSE06 gaps were within 0.1 eV of VASP's. Its effect on the slabs is untested.", "warnings": ["Nothing tests how far the two crystals would react in time, or whether this interface could be grown. Other faces, endings or oxygen contents can give very different values."], "caution": "Some of these results are doubtful; see the notes after them.", "substrate": {"formula": "PbTiO3", "space_group": "Pm-3m", "lattice_lengths_A": [3.93, 3.93, 3.93], "face": "(100)", "cells_in_the_ending": 1, "outer_planes_before_relaxing": "TiO₂, PbO at 2.0 Å", "on_the_relaxed_bare_face": "each element's outermost atom lies at a depth of 0.0 Å for O, 0.2 Å for Ti and 1.8 Å for Pb", "hse06_gap_eV": 2.71, "r2scan_rvv10_gap_without_spin_orbit_coupling_eV": 1.91, "spin_orbit_coupling_included": true, "bare_ionisation_energy_eV": 6.41, "bare_electron_affinity_eV": 3.7}, "film": {"formula": "ZnTe", "space_group": "F-43m", "lattice_lengths_A": [6.085, 6.085, 6.085], "face": "(100)", "cells_in_the_ending": 2, "outer_planes_before_relaxing": "Zn, Te₂ at 1.5 Å", "on_the_relaxed_bare_face": "each element's outermost atom lies at a depth of 0.0 Å for Zn and 0.0 Å for Te", "note": "The lattice lengths are the unstrained crystal's, and the bare levels the strained film's.", "hse06_gap_eV": 2.03, "r2scan_rvv10_gap_without_spin_orbit_coupling_eV": 1.83, "spin_orbit_coupling_included": true, "bare_ionisation_energy_eV": 5.23, "bare_electron_affinity_eV": 3.19}, "fit": "4 cells of ZnTe(100) on 5 of PbTiO₃(100), with [01-1] along [012], in 77.2 Å² and 173 atoms; the film is strained by +2.1% and +2.1% in the plane and −2.4% along its normal", "values": {"valence_offset_eV": 2.06, "conduction_offset_eV": 1.39, "work_of_separation_J_per_m2": 0.57, "shortest_distance_across_A": 1.99, "interface_dipole_eV": 0.88, "alignment": "staggered (type II), with the lower conduction edge in PbTiO₃ and the higher valence edge in ZnTe"}, "standard_errors": {}, "definitions": {"valence_offset_eV": "The film's valence edge less the substrate's.", "conduction_offset_eV": "The film's conduction edge less the substrate's.", "work_of_separation_J_per_m2": "The energy to part the interface into two relaxed slabs, with the film still strained.", "shortest_distance_across_A": "The shortest distance between an atom of the substrate and one of the film.", "interface_dipole_eV": "How far joining raises the film's levels against the substrate's, from where a common vacuum level puts them."}, "search": ["the learned potential PET-MAD, with D3's dispersion, relaxed 32 placings of 4 pairs of endings, and has a work of separation of 0.57 J/m² for this one", "PbTiO₃ ends, before relaxing and in one cell of its face, in TiO₂, PbO at 2.0 Å", "ZnTe(100) is made neutral by a partly filled outer plane, and ends, before relaxing and in 2 cells of its face, in Zn, Te₂ at 1.5 Å"], "other_endings": ["in the same DFT with PbTiO₃ ending in PbO, TiO₂ at 2.0 Å, which ranks 0.03 J/m² behind: valence offset +1.76 eV, conduction offset +1.09 eV, dipole +1.75 eV and work of separation 0.54 J/m², with a bare ionisation energy of 5.23 eV for PbTiO₃ and Zn–O nearest across (its joined cell's furthest atom, of Zn, moved 0.84 Å; less sure, for a rearranged bare slab)", "in the same DFT with PbTiO₃ ending in PbO, TiO₂ at 2.0 Å and ZnTe ending in Te, Zn₂ at 1.5 Å, which ranks 0.62 J/m² behind: valence offset −0.85 eV, conduction offset −1.53 eV, dipole +0.07 eV and work of separation 0.19 J/m², with a bare ionisation energy of 5.23 eV for PbTiO₃, a bare ionisation energy of 6.16 eV for ZnTe and Te–O nearest across (its joined cell's furthest atom, of Zn, moved 0.64 Å)"], "bonding": "shortest distance across 1.99 Å (Zn–O, the film's atom first); contacts within 1.17 times their covalent radii and 0.7 Å of both atoms' shortest: Zn–O 2.6 per nm² at 1.99–2.00 Å, Te–Ti 2.6 per nm² at 3.10–3.19 Å", "structure": {"cell_A": [[3.93, 7.859, 0.0], [-7.859, 3.93, 0.0], [0.0, 0.0, 50.4]], "symbols": "Pb O Ti O O Pb O Ti O O Pb O Ti O O Pb O Ti O O Pb O Ti O O Pb O Ti O O Pb O Ti O O Pb O Ti O O Pb O Ti O O Pb O Ti O O Pb O Ti O O Pb O Ti O O Pb O Ti O O Pb O Ti O O Pb O Ti O O Pb O Ti O O Pb O Ti O O Pb O Ti O O Pb O Ti O O Pb O Ti O O Pb O Ti O O Pb O Ti O O Pb O Ti O O Pb O Ti O O Pb O Ti O O Zn Te Te Zn Zn Te Te Zn Zn Te Te Zn Zn Te Te Zn Zn Te Te Zn Zn Te Te Zn Zn Te Te Zn Zn Te Te Zn Zn Te Te Zn Zn Te Te Zn Zn Te Te Zn Zn Te Te Zn", "substrate_atoms": 125, "positions_from_the_learned_potential_A": [[-3.49, 3.98, 7.4], [-2.1, 5.89, 7.39], [-1.84, 5.92, 9.26], [-3.97, 5.86, 9.31], [-2.09, 3.92, 9.27], [-3.72, 3.96, 11.31], [-2.05, 5.88, 11.28], [-1.96, 5.89, 13.24], [-3.93, 5.89, 13.24], [-1.96, 3.93, 13.24], [-3.93, 3.93, 15.21], [-1.96, 5.89, 15.21], [-1.96, 5.89, 17.17], [-3.93, 5.89, 17.17], [-1.96, 3.93, 17.17], [-3.93, 3.93, 19.14], [-1.96, 5.89, 19.14], [-2.03, 5.91, 21.08], [-3.89, 5.87, 21.08], [-1.92, 3.9, 21.07], [-3.94, 4.09, 23.32], [-1.94, 5.86, 23.12], [-2.0, 6.12, 25.02], [-3.84, 5.85, 25.11], [-1.9, 3.77, 25.21], [-3.49, 7.91, 7.4], [-2.1, 9.82, 7.39], [-1.84, 9.85, 9.26], [-3.97, 9.79, 9.31], [-2.09, 7.85, 9.27], [-3.72, 7.89, 11.31], [-2.05, 9.81, 11.28], [-1.96, 9.82, 13.24], [-3.93, 9.82, 13.24], [-1.96, 7.86, 13.24], [-3.93, 7.86, 15.21], [-1.96, 9.82, 15.21], [-1.96, 9.82, 17.17], [-3.93, 9.82, 17.17], [-1.96, 7.86, 17.17], [-3.93, 7.86, 19.14], [-1.96, 9.82, 19.14], [-2.04, 9.9, 21.04], [-3.9, 9.78, 21.01], [-1.89, 7.81, 21.1], [-4.1, 7.88, 23.06], [-2.07, 9.75, 23.04], [-2.02, 9.9, 24.83], [-3.88, 9.8, 25.27], [-1.93, 7.89, 25.07], [-7.42, 3.98, 7.4], [-6.03, 5.89, 7.39], [-5.77, 5.92, 9.26], [-0.04, 1.93, 9.31], [-6.02, 3.92, 9.27], [-7.65, 3.96, 11.31], [-5.98, 5.88, 11.28], [-5.89, 5.89, 13.24], [0.0, 1.96, 13.24], [-5.89, 3.93, 13.24], [0.0, 0.0, 15.21], [-5.89, 5.89, 15.21], [-5.89, 5.89, 17.17], [0.0, 1.96, 17.17], [-5.89, 3.93, 17.17], [0.0, 0.0, 19.14], [-5.89, 5.89, 19.14], [-5.95, 5.94, 21.08], [0.04, 1.91, 21.11], [-5.86, 3.9, 21.07], [-0.06, 0.17, 23.12], [-5.77, 5.83, 23.09], [-5.94, 5.96, 24.98], [0.12, 1.92, 25.03], [-5.79, 3.88, 24.93], [0.44, 3.98, 7.4], [1.83, 5.89, 7.39], [2.09, 5.92, 9.26], [-0.04, 5.86, 9.31], [1.84, 3.92, 9.27], [0.21, 3.96, 11.31], [1.88, 5.88, 11.28], [1.96, 5.89, 13.24], [-0.0, 5.89, 13.24], [1.96, 3.93, 13.24], [0.0, 3.93, 15.21], [1.96, 5.89, 15.21], [1.96, 5.89, 17.17], [-0.0, 5.89, 17.17], [1.96, 3.93, 17.17], [0.0, 3.93, 19.14], [1.96, 5.89, 19.14], [1.91, 5.95, 21.04], [0.05, 5.88, 21.11], [-5.82, 7.83, 21.12], [-0.16, 3.94, 23.41], [2.14, 5.95, 23.05], [1.9, 5.94, 24.84], [0.08, 5.85, 24.93], [-5.85, 7.85, 24.84], [0.44, 7.91, 7.4], [-2.1, 1.96, 7.39], [-1.84, 1.99, 9.26], [-0.04, 9.79, 9.31], [1.84, 7.85, 9.27], [0.21, 7.89, 11.31], [-2.05, 1.95, 11.28], [-1.96, 1.96, 13.24], [-0.0, 9.82, 13.24], [1.96, 7.86, 13.24], [0.0, 7.86, 15.21], [-1.96, 1.96, 15.21], [-1.96, 1.96, 17.17], [-0.0, 9.82, 17.17], [1.96, 7.86, 17.17], [0.0, 7.86, 19.14], [-1.96, 1.96, 19.14], [-2.02, 2.03, 21.07], [0.03, 9.76, 21.13], [2.0, 7.84, 21.07], [-0.14, 7.89, 22.92], [-1.89, 1.89, 23.11], [-2.16, 1.82, 24.97], [-0.03, 9.75, 24.88], [2.03, 7.81, 25.12], [-6.01, 5.86, 43.01], [-2.3, 8.92, 42.97], [2.07, 6.74, 42.97], [-5.02, 2.92, 41.41], [-1.09, 0.95, 41.41], [-6.98, 3.91, 39.91], [-5.03, 7.82, 39.91], [-6.0, 5.86, 38.42], [-4.04, 9.79, 38.42], [-2.07, 8.81, 36.94], [1.86, 6.84, 36.94], [-5.02, 2.91, 35.45], [-1.09, 0.95, 35.45], [-6.98, 3.9, 33.97], [-5.02, 7.83, 33.97], [-6.0, 5.86, 32.48], [-4.04, 9.79, 32.48], [-2.07, 8.81, 31.0], [1.85, 6.83, 31.01], [-4.96, 2.89, 29.48], [-0.99, 0.92, 29.57], [-6.83, 4.07, 28.06], [-5.16, 7.68, 28.01], [-3.98, 9.8, 27.26], [-0.12, 7.83, 43.01], [-0.33, 3.03, 42.97], [-3.82, 4.77, 42.97], [0.87, 4.88, 41.41], [-3.06, 6.84, 41.41], [-1.09, 5.87, 39.91], [-3.06, 1.92, 39.91], [-0.11, 7.83, 38.42], [-2.07, 3.9, 38.42], [-0.11, 2.91, 36.94], [-4.04, 4.88, 36.94], [0.88, 4.88, 35.45], [-3.05, 6.84, 35.45], [-1.09, 5.86, 33.97], [-3.05, 1.93, 33.97], [-0.11, 7.83, 32.48], [-2.07, 3.9, 32.48], [-0.1, 2.95, 31.02], [-4.03, 4.86, 31.03], [0.83, 4.91, 29.47], [-3.16, 6.86, 29.54], [-1.15, 6.08, 28.0], [-2.99, 1.71, 28.05], [-1.99, 3.86, 27.18]], "relaxed_positions_A": [[-3.49, 3.98, 7.4], [-2.1, 5.89, 7.39], [-1.84, 5.92, 9.26], [-3.97, 5.86, 9.31], [-2.09, 3.92, 9.27], [-3.72, 3.96, 11.31], [-2.05, 5.88, 11.28], [-1.96, 5.89, 13.24], [-3.93, 5.89, 13.24], [-1.96, 3.93, 13.24], [-3.93, 3.93, 15.21], [-1.96, 5.89, 15.21], [-1.96, 5.89, 17.17], [-3.93, 5.89, 17.17], [-1.96, 3.93, 17.17], [-3.93, 3.93, 19.14], [-1.96, 5.89, 19.14], [-2.03, 5.92, 21.09], [-3.89, 5.87, 21.08], [-1.92, 3.9, 21.07], [-3.96, 4.09, 23.3], [-1.94, 5.85, 23.12], [-2.02, 6.09, 25.03], [-3.85, 5.85, 25.09], [-1.91, 3.8, 25.19], [-3.49, 7.91, 7.4], [-2.1, 9.82, 7.39], [-1.84, 9.85, 9.26], [-3.97, 9.79, 9.31], [-2.09, 7.85, 9.27], [-3.72, 7.89, 11.31], [-2.05, 9.81, 11.28], [-1.96, 9.82, 13.24], [-3.93, 9.82, 13.24], [-1.96, 7.86, 13.24], [-3.93, 7.86, 15.21], [-1.96, 9.82, 15.21], [-1.96, 9.82, 17.17], [-3.93, 9.82, 17.17], [-1.96, 7.86, 17.17], [-3.93, 7.86, 19.14], [-1.96, 9.82, 19.14], [-2.04, 9.9, 21.05], [-3.9, 9.78, 21.01], [-1.9, 7.82, 21.1], [-4.07, 7.87, 23.1], [-2.07, 9.75, 23.05], [-2.01, 9.92, 24.84], [-3.88, 9.79, 25.26], [-1.92, 7.87, 25.04], [-7.42, 3.98, 7.4], [-6.03, 5.89, 7.39], [-5.77, 5.92, 9.26], [-0.04, 1.93, 9.31], [-6.02, 3.92, 9.27], [-7.65, 3.96, 11.31], [-5.98, 5.88, 11.28], [-5.89, 5.89, 13.24], [0.0, 1.96, 13.24], [-5.89, 3.93, 13.24], [0.0, 0.0, 15.21], [-5.89, 5.89, 15.21], [-5.89, 5.89, 17.17], [0.0, 1.96, 17.17], [-5.89, 3.93, 17.17], [0.0, 0.0, 19.14], [-5.89, 5.89, 19.14], [-5.96, 5.95, 21.09], [0.04, 1.92, 21.1], [-5.86, 3.9, 21.08], [-0.07, 0.15, 23.16], [-5.8, 5.84, 23.09], [-5.97, 5.98, 24.99], [0.09, 1.94, 25.03], [-5.81, 3.89, 24.9], [0.44, 3.98, 7.4], [1.83, 5.89, 7.39], [2.09, 5.92, 9.26], [-0.04, 5.86, 9.31], [1.84, 3.92, 9.27], [0.21, 3.96, 11.31], [1.88, 5.88, 11.28], [1.96, 5.89, 13.24], [0.0, 5.89, 13.24], [1.96, 3.93, 13.24], [0.0, 3.93, 15.21], [1.96, 5.89, 15.21], [1.96, 5.89, 17.17], [0.0, 5.89, 17.17], [1.96, 3.93, 17.17], [0.0, 3.93, 19.14], [1.96, 5.89, 19.14], [1.91, 5.95, 21.05], [0.05, 5.87, 21.11], [-5.83, 7.83, 21.11], [-0.16, 3.96, 23.35], [2.14, 5.94, 23.05], [1.89, 5.94, 24.85], [0.08, 5.86, 24.9], [-5.86, 7.85, 24.84], [0.44, 7.91, 7.4], [-2.1, 1.96, 7.39], [-1.84, 1.99, 9.26], [-0.04, 9.79, 9.31], [1.84, 7.85, 9.27], [0.21, 7.89, 11.31], [-2.05, 1.95, 11.28], [-1.96, 1.96, 13.24], [0.0, 9.82, 13.24], [1.96, 7.86, 13.24], [0.0, 7.86, 15.21], [-1.96, 1.96, 15.21], [-1.96, 1.96, 17.17], [0.0, 9.82, 17.17], [1.96, 7.86, 17.17], [0.0, 7.86, 19.14], [-1.96, 1.96, 19.14], [-2.03, 2.03, 21.08], [0.03, 9.77, 21.12], [2.0, 7.84, 21.07], [-0.15, 7.88, 23.01], [-1.89, 1.91, 23.11], [-2.14, 1.86, 24.97], [-0.02, 9.77, 24.86], [2.04, 7.82, 25.07], [-6.0, 5.86, 43.06], [-2.29, 8.92, 43.01], [2.08, 6.73, 43.02], [-5.01, 2.91, 41.46], [-1.08, 0.95, 41.46], [-6.97, 3.9, 39.95], [-5.01, 7.81, 39.95], [-5.99, 5.86, 38.47], [-4.02, 9.79, 38.47], [-2.06, 8.8, 36.98], [1.87, 6.84, 36.98], [-5.01, 2.91, 35.5], [-1.08, 0.94, 35.5], [-6.97, 3.89, 34.01], [-5.01, 7.82, 34.01], [-5.99, 5.86, 32.53], [-4.02, 9.79, 32.53], [-2.06, 8.81, 31.03], [1.87, 6.82, 31.03], [-4.95, 2.9, 29.54], [-0.98, 0.91, 29.59], [-6.8, 4.05, 28.06], [-5.16, 7.67, 28.01], [-3.97, 9.78, 27.26], [-0.1, 7.82, 43.06], [-0.32, 3.03, 43.01], [-3.81, 4.77, 43.02], [0.89, 4.88, 41.46], [-3.04, 6.84, 41.46], [-1.07, 5.87, 39.95], [-3.05, 1.92, 39.95], [-0.09, 7.82, 38.47], [-2.06, 3.89, 38.47], [-0.09, 2.91, 36.98], [-4.02, 4.87, 36.98], [0.89, 4.87, 35.5], [-3.04, 6.84, 35.5], [-1.08, 5.86, 34.01], [-3.04, 1.93, 34.01], [-0.09, 7.82, 32.53], [-2.06, 3.89, 32.53], [-0.1, 2.93, 31.05], [-4.01, 4.86, 31.05], [0.85, 4.88, 29.53], [-3.14, 6.87, 29.57], [-1.13, 6.08, 28.0], [-2.99, 1.7, 28.04], [-2.01, 3.86, 27.17]], "largest_force_eV_per_A": 0.078}, "notes_on_the_results": {"warnings": ["ZnTe's bare levels, and so the dipole, are those of its partly filled plane, and may be far from a real surface's. So may the line-up, where the crystals hardly bond.", "Alone, the slab of ZnTe has rearranged, moving an atom of Zn by 1.4 Å. Its bare levels are that slab's, and the work is measured against it."]}, "run_times": ["structure search with the learned potential PET-MAD and D3 (173 atoms): 472 s on 16 vCPUs (AMD EPYC).", "r²SCAN+rVV10 potentials and edges of a bulk crystal in our DFT code, 2 runs (2 to 5 atoms): 4 to 7 s each on 16 vCPUs (AMD EPYC).", "HSE06 band edges of a bulk crystal in our DFT code, 2 runs (2 to 5 atoms): 5 to 26 s each on 16 vCPUs (AMD EPYC, Intel Xeon).", "r²SCAN+rVV10 relaxation of a slab in our DFT code, 7 runs (48 to 173 atoms): 23 to 634 s each on 16 vCPUs (AMD EPYC, Intel Xeon).", "r²SCAN+rVV10 single point of a slab in our DFT code, 3 runs (173 atoms): 328 to 652 s each on 60 vCPUs (Intel Xeon).", "r²SCAN+rVV10 single point of a slab in our DFT code, 4 runs (48 to 125 atoms): 45 to 139 s each on 16 vCPUs (AMD EPYC)."]}